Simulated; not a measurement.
{"formula": "La6TiGe2S14", "space_group": "P3", "property": "surface energy and band edges", "of": {"face": "(1 0 -1 1)", "terminations": ["half a plane of La, with S at 0.08 Å beneath it as cut", "half a plane of La, with GeS at 0.56 Å beneath it as cut"]}, "method": {"name": "r²SCAN on a slab", "program": "dft"}, "notes": ["The cut leaves half of one plane on each side, and a face that ends in a whole plane can have very different values.", "The cut breaks 11.7 La–S (2.86 to 3.27 Å) and 1.8 Ge–S (2.18 Å) bonds per nm², for the two new faces together.", "The slab's two sides differ, so its energy and stress are their means, and any pair of numbers is in the order of the terminations.", "The slab is bare and stoichiometric. A learned potential (PET-OMat) chose its cut and starting positions, from which r²SCAN relaxed it, with its middle held.", "The remaining notes are on the crystal's structure and ground state.", "r²SCAN can choose the wrong magnetic order, or give one to a crystal that really has none."], "caution": "Some of these results are doubtful; see the notes after them.", "values": {"mean_surface_energy_J_per_m2": null, "ionisation_energy_eV": null, "electron_affinity_eV": null}, "structure": {"cell": {"a": 10.375, "c": 5.858}, "sites": [["La", "3d", 0.1257, 0.3569, 0], ["La", "3d", 0.3558, 0.2299, 0.5042], ["Ti", "1a", 0, 0, 0.2345], ["Ge", "1b", "1/3", "2/3", 0.5814], ["Ge", "1c", "2/3", "1/3", 0.0895], ["S", "1b", "1/3", "2/3", 0.2095], ["S", "1c", "2/3", "1/3", 0.7173], ["S", "3d", 0.0865, 0.2417, 0.4707], ["S", "3d", 0.1083, 0.5877, 0.7297], ["S", "3d", 0.2417, 0.158, 0.001], ["S", "3d", 0.522, 0.1081, 0.2365]], "relaxed_in": "r²SCAN", "starting_structure": "a guess, made by putting other elements into another crystal's structure, and relaxing or resizing it with learned potentials", "slab": {"atoms": 230, "thickness_A": 24.5, "surface_cell": {"a": 10.37, "b": 21.45, "gamma": 90.0}}}, "ground_state": {"method": "r²SCAN", "program": "dft", "energy_above_hull_meV_per_atom": 0, "magnetic_order": "antiferromagnetic"}, "notes_on_the_results": {"notes": ["Those differ slightly, which adds to the error of any difference between the runs, and can by itself fail a check.", "The slab, or the cell that it's set against, may not have kept the crystal's state of spins and orbitals, since the slab has under a quarter of that cell's gap. More than 3.5 Å below the face, neighbouring atoms move 0.6 Å against each other as the slab relaxes, so it may no longer be a piece of this crystal. So its figures are unreliable, and none is given as a value.", "The remaining notes are on the crystal's structure and ground state.", "Without a U, the gap in r²SCAN of a compound with moments on an open d shell can be several times too narrow."], "on_the_method": {"known_error": "None applies, since it gives no value."}}, "run_times": {"this_property": ["The learned potential PET-OMat, first guess at the structure, which DFT may not use (46 atoms): 14 s on 4 vCPUs (AMD EPYC).", "The learned potential PET-OMat, screening and relaxations of candidate slabs, 5 runs: from 10 s (at most 96 atoms) to 7.9 min (at most 200 atoms, 7 faces) on 16 vCPUs (AMD EPYC), summing to 15 min.", "r²SCAN single point, 3 runs (spin-polarised, cell with vacuum): from 70 s (46 atoms, 4 k-points) to 15 min (92 atoms, 9 k-points) on 16 vCPUs (AMD EPYC), summing to 22 min.", "r²SCAN single point, 2 runs (92 atoms, 36 k-points, spin-polarised, cell with vacuum): 25 to 27 min each on 32 vCPUs (AMD EPYC).", "r²SCAN single point, 11 runs (spin-polarised): from 30 s (46 atoms, 3×3×3 k-mesh) to 7.7 min (138 atoms, 9 k-points, cell with vacuum) on 16 vCPUs (AMD EPYC), summing to 29 min.", "r²SCAN single point, 14 runs (spin-polarised): from 3.0 min (46 atoms, 240 k-points) to 84 min (230 atoms, 18 k-points, cell with vacuum) on 32 vCPUs, summing to 8.6 h.", "r²SCAN relaxation in a fixed cell, 4 runs (spin-polarised, cell with vacuum): from 12 min (46 atoms, 16 k-points, 5 steps) to 84 min (92 atoms, 16 k-points, 8 steps) on 16 vCPUs (AMD EPYC), summing to 2.1 h.", "r²SCAN relaxation in a fixed cell (184 atoms, 6 k-points, spin-polarised, cell with vacuum, 9 steps): 8.1 h on 32 vCPUs (AMD EPYC).", "HSE06 single point with band energies (46 atoms, 9 k-points, bands at 2 k-points, spin-polarised): 2.5 min on 32 vCPUs (AMD EPYC).", "r²SCAN single point with band energies, 3 runs (spin-polarised): from 14 s (46 atoms, 9 k-points, bands at 1 k-point) to 15 min (138 atoms, 9 k-points, bands at 14 k-points, cell with vacuum) on 16 vCPUs (AMD EPYC), summing to 16 min.", "r²SCAN single point with band energies, 2 runs (spin-polarised, cell with vacuum): 68 min (230 atoms, 18 k-points, bands at 10 k-points) and 86 min (184 atoms, 24 k-points, bands at 14 k-points) on 32 vCPUs (Intel Xeon).", "HSE06 single point, 3 runs (4 k-points, spin-polarised, cell with vacuum): from 7.9 min (46 atoms) to 32 min (92 atoms) on 16 vCPUs (AMD EPYC), summing to 57 min.", "r²SCAN relaxation in a fixed cell, 3 runs (92 atoms, 6 k-points, spin-polarised, cell with vacuum): from 2.1 min (5 steps) to 10 min (8 steps) on 16 vCPUs (AMD EPYC), summing to 22 min.", "r²SCAN relaxation in a fixed cell, 6 runs (spin-polarised, cell with vacuum): from 5.8 min (138 atoms, 6 k-points, 5 steps) to 2.0 h (230 atoms, 8 k-points, 16 steps) on 32 vCPUs, summing to 4.0 h.", "Together these used 851 vCPU-hours.", "These runs were for 6 cuts of its faces together."]}}